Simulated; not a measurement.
{"series": "Tensile strength of grain boundaries of Al (fcc) with Hg", "what_changes": "the boundary, and with it the coverage", "about": "These values are gathered from the members' own records, and the series may have further members that aren't given here. A pair of members is compared in the methods that have both. The methods disagree on it if two put it in opposite orders, each by more than any stated margin, and it's otherwise too close to tell if one is within that margin. Signs are counted likewise. A percentage is null where the mean size is within the margin. Agreement between methods doesn't show that they're right.", "quantities": [{"quantity": "the ideal tensile strength, in GPa", "methods_and_checks": ["Plane-wave PAW DFT in VASP 6.6.1 (our patched build, which its runs name), at 0 K, without vibrations or spin–orbit coupling. A periodic bicrystal is stretched along its boundaries' normal, with its width held at the bulk's and no shear strain, and its atoms are relaxed at each step. The strength is the highest normal stress on that path. r²SCAN, PBEsol and RPBE each have a path of their own, on their own lattice and with their own random shaking. The cell is too small for a crack or a dislocation to start locally, so this is an ideal strength, far above a real one. In our tests, other shaking and a finer k-mesh changed 15 strengths of six boundaries by a median 2%, but one by over 10% (Cu with Bi), and moved Cu's stresses before the peak by up to 9% of its strength, and Al's by about 5%. Merely rerunning an Ir boundary that rearranges changed its strength by up to 12%. Doubling the cell's narrow side lowered the strength of Mo's Σ5 (310) by 11%, and made the Σ3 (111) of Mo and W give way sooner too, but didn't change that of NiAl's Σ5 (310). A second code, our DFT code, with the unstretched cell's height and shear relaxed, gave seven r²SCAN strengths from 5% lower to 0.5% higher. This sort passed its lab check, of the sign of a guest's effect in metals, but with no margin. By the median of two or three boundaries, r²SCAN had the right sign for 36 of 37 pairs of guest and metal that mechanical tests find embrittled, and for 4 of 6 that they find strengthened. Three of those six changes are within 2% of zero, and it wrongly has Th weaken Ir by about 30%. Two more pairs had too few values. Most of the measurements are loose, and the strengths' sizes are unchecked."], "members": [{"member": "Σ5 (210)[001] symmetric tilt boundary, at 5.6 atoms per nm²", "r²SCAN": 6.6, "PBEsol": 8.3, "RPBE": 5.2}, {"member": "Σ7 (321)[-111] symmetric tilt boundary, at 3.4 atoms per nm²", "note": "In r²SCAN and PBEsol, the boundary with Hg left its starting form before its highest stress, as neighbours slid by over 1 Å, so that is a rearranged structure's. In RPBE, the boundary with Hg gave way in part before its highest stress, so that is a rearranged structure's, and may depend much on the steps and the shaking.", "r²SCAN": 7.3, "PBEsol": 8.7, "RPBE": 5.7}, {"member": "Σ9 (221)[1-10] symmetric tilt boundary, at 2.1 atoms per nm²", "note": "In r²SCAN, the boundary with Hg gave way in part before its highest stress, so that is a rearranged structure's, and may depend much on the steps and the shaking. In PBEsol, the clean boundary gave way in part before its highest stress, so that is a rearranged structure's, and may depend much on the steps and the shaking. In RPBE, the clean boundary left its starting form before its highest stress, as neighbours slid by over 1 Å, so that is a rearranged structure's.", "r²SCAN": 7.6, "PBEsol": 8.6, "RPBE": 6.2}], "agreement": {"margin": 0.4, "all methods": {"on_each_member's_sign": {"agree": 3, "disagree": 0}, "on_each_pair's_order": {"agree": 0, "disagree": 0, "too_close_to_tell": 3}}, "PBEsol against r²SCAN": {"on_each_member's_sign": {"agree": 3, "disagree": 0}, "on_each_pair's_order": {"agree": 0, "disagree": 0, "too_close_to_tell": 3}, "mean_difference": 1.37, "mean_absolute_difference_as_percent_of_the_mean_size": 19.1, "mean_absolute_difference_in_changes_between_members_as_percent_of_their_mean_size": 70.0}, "RPBE against r²SCAN": {"on_each_member's_sign": {"agree": 3, "disagree": 0}, "on_each_pair's_order": {"agree": 2, "disagree": 0, "too_close_to_tell": 1}, "mean_difference": -1.47, "mean_absolute_difference_as_percent_of_the_mean_size": 20.5, "mean_absolute_difference_in_changes_between_members_as_percent_of_their_mean_size": 20.0}}}, {"quantity": "its change from that of the clean boundary, in per cent", "methods_and_checks": ["Plane-wave PAW DFT in VASP 6.6.1 (our patched build, which its runs name), at 0 K, without vibrations or spin–orbit coupling. A periodic bicrystal is stretched along its boundaries' normal, with its width held at the bulk's and no shear strain, and its atoms are relaxed at each step. The strength is the highest normal stress on that path. r²SCAN, PBEsol and RPBE each have a path of their own, on their own lattice and with their own random shaking. The cell is too small for a crack or a dislocation to start locally, so this is an ideal strength, far above a real one. In our tests, other shaking and a finer k-mesh changed 15 strengths of six boundaries by a median 2%, but one by over 10% (Cu with Bi), and moved Cu's stresses before the peak by up to 9% of its strength, and Al's by about 5%. Merely rerunning an Ir boundary that rearranges changed its strength by up to 12%. Doubling the cell's narrow side lowered the strength of Mo's Σ5 (310) by 11%, and made the Σ3 (111) of Mo and W give way sooner too, but didn't change that of NiAl's Σ5 (310). A second code, our DFT code, with the unstretched cell's height and shear relaxed, gave seven r²SCAN strengths from 5% lower to 0.5% higher. This sort passed its lab check, of the sign of a guest's effect in metals, but with no margin. By the median of two or three boundaries, r²SCAN had the right sign for 36 of 37 pairs of guest and metal that mechanical tests find embrittled, and for 4 of 6 that they find strengthened. Three of those six changes are within 2% of zero, and it wrongly has Th weaken Ir by about 30%. Two more pairs had too few values. Most of the measurements are loose, and the strengths' sizes are unchecked."], "members": [{"member": "Σ5 (210)[001] symmetric tilt boundary, at 5.6 atoms per nm²", "r²SCAN": -38.8, "PBEsol": -24.6, "RPBE": -45.5}, {"member": "Σ7 (321)[-111] symmetric tilt boundary, at 3.4 atoms per nm²", "note": "In r²SCAN and PBEsol, the boundary with Hg left its starting form before its highest stress, as neighbours slid by over 1 Å, so that is a rearranged structure's. In RPBE, the boundary with Hg gave way in part before its highest stress, so that is a rearranged structure's, and may depend much on the steps and the shaking.", "r²SCAN": -22.1, "PBEsol": -9.3, "RPBE": -28.9}, {"member": "Σ9 (221)[1-10] symmetric tilt boundary, at 2.1 atoms per nm²", "note": "In r²SCAN, the boundary with Hg gave way in part before its highest stress, so that is a rearranged structure's, and may depend much on the steps and the shaking. In PBEsol, the clean boundary gave way in part before its highest stress, so that is a rearranged structure's, and may depend much on the steps and the shaking. In RPBE, the clean boundary left its starting form before its highest stress, as neighbours slid by over 1 Å, so that is a rearranged structure's.", "r²SCAN": -18.8, "PBEsol": -7.1, "RPBE": -21.1}], "agreement": {"margin": 10.0, "all methods": {"on_each_member's_sign": {"agree": 1, "disagree": 0, "too_close_to_tell": 2}, "on_each_pair's_order": {"agree": 2, "disagree": 0, "too_close_to_tell": 1}}, "PBEsol against r²SCAN": {"on_each_member's_sign": {"agree": 1, "disagree": 0, "too_close_to_tell": 2}, "on_each_pair's_order": {"agree": 2, "disagree": 0, "too_close_to_tell": 1}, "mean_difference": 12.9, "mean_absolute_difference_as_percent_of_the_mean_size": 48.6, "mean_absolute_difference_in_changes_between_members_as_percent_of_their_mean_size": 12.5}, "RPBE against r²SCAN": {"on_each_member's_sign": {"agree": 3, "disagree": 0}, "on_each_pair's_order": {"agree": 2, "disagree": 0, "too_close_to_tell": 1}, "mean_difference": -5.27, "mean_absolute_difference_as_percent_of_the_mean_size": 19.8, "mean_absolute_difference_in_changes_between_members_as_percent_of_their_mean_size": 22.5}}}]}